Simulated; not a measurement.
{"subject": "Segregation of Mg to the Σ19 (331)[1-10] symmetric tilt boundary of Al (fcc)", "series": ["Guests at the Σ19 (331)[1-10] symmetric tilt boundary of Al (fcc), in which the guest changes", "Mg at the grain boundaries of Al (fcc), in which the boundary changes", "Mg at the Σ19 (331)[1-10] symmetric tilt boundary of fcc metals, in which the host changes"], "method": "Plane-wave PAW r²SCAN, at a cutoff of 300 eV, with no spin–orbit coupling, zero-point energy or entropy. The periodic cell has 150 sites and one guest for every 0.87 nm² of the boundary, 9.4 Å from its images. Its size is fixed, and its second boundary, whose atoms are held, is 14.2 Å away. The learned potential PET-MAD proposed forms at the boundary from 20 starts. r²SCAN relaxed 6 of those forms, mostly the likeliest to be lowest. The perfect crystal, in a cell of 256 sites, was searched likewise. The starts had the guest both on sites and in holes, and an atom that it replaces goes to the perfect crystal. A guest beside a vacancy wasn't tried, and a large one may lie lower there. Relaxations ran to 0.015 eV/Å, looser than the program's default, on 4 k-points with a Gaussian smearing of 0.25 eV. Each energy is a single point on 22 k-points, at a smearing of 0.15 eV, with a search for lower electronic states, extrapolated to no smearing. In those the program solves a few k-points and interpolates to the rest, which isn't its default, and the search's trials take a coarser mesh. The other cells' meshes are about as dense. The other methods are such single points on r²SCAN's lowest structures, scaled to their own volume of Al: PBEsol (300 eV, lengths × 1.0048) and RPBE (300 eV, lengths × 1.0177). Neighbours are an element's atoms up to 1.25 times as far as its nearest. A Bader charge is left out where the program warned that the basins are ill-defined. A segregation energy is a form's energy less that of the guest's lowest form in the perfect crystal, so a negative one means that the boundary binds it. Whether the guest would dissolve or precipitate isn't tested.", "known_errors": "In our tests on 14 cases in metals, twice the area moved the lowest segregation energy by 0.04 eV on average (6% of the mean size, and at most 0.20 eV), and the change in the work of separation by 0.05 eV on average (5% of the mean size, and at most 0.39 eV). Harder searches on other potentials found a form over 0.05 eV lower, in the bulk or at the boundary, in none of 40 random cases, and on the faces in 1 of 40.", "lab_check": "This sort missed its lab check, of segregation energies in metals. Differences between guests' enthalpies in one metal were off by 0.43 eV, or 139% of their measured size. The median of three of our higher-energy boundaries stood for a polycrystal. Ours is the lowest site's energy at 0 K, while a measurement is made hot, and averages over many sites.", "clean_boundary": {"method": "r²SCAN", "crystal": "fcc", "sigma": 19, "disorientation_deg": 26.53, "energy_J_m2": 0.6, "excess_volume_A": 0.47, "work_of_separation_J_m2": 1.59, "roomiest_hole_radius_A": 2.24, "roomiest_hole_radius_in_the_bulk_A": 2.0, "repeat_in_coincidence_cells": 1, "found_by": "A search of 1,290 trials on interatomic potentials, ranked by the learned PET-MAD, varied the grains' slide, the boundary's number of atoms and its repeat, at the crystal's composition. r²SCAN relaxed the lowest candidates, and this is the lowest of those that ended soundly, or the simplest that ties with it. Another form lies within 3% of its energy."}, "in_the_perfect_crystal": [{"form": "in place of Al", "r²SCAN": {"site_without_the_guest": {"neighbours": "12 Al at a mean 2.82 Å", "Voronoi_volume_A3": 15.9}, "guest_to_neighbours_A": {"Al": [2.86, 2.86, 2.86, 2.86, 2.86, 2.86, 2.86, 2.86, 2.86, 2.86, 2.86, 2.86]}, "guest_Voronoi_volume_A3": 16.5, "largest_move_of_the_host_A": 0.03, "guest_Bader_charge_e": 1.55}}], "at_the_boundary": [{"form": "in place of Al, on the plane (the roomiest site)", "such_places_per_nm2": 5.75, "r²SCAN": {"site_without_the_guest": {"neighbours": "12 Al at a mean 2.92 Å", "Voronoi_volume_A3": 17.8}, "guest_to_neighbours_A": {"Al": [2.87, 2.87, 2.94, 2.94, 2.94, 2.94, 2.99, 2.99, 2.99, 2.99, 3.07, 3.07]}, "guest_Voronoi_volume_A3": 18.9, "largest_move_of_the_host_A": 0.12, "guest_Bader_charge_e": 1.54, "segregation_energy_eV": -0.26}}, {"form": "in place of Al, 1.9 Å from the plane", "such_places_per_nm2": 11.5, "r²SCAN": {"site_without_the_guest": {"neighbours": "11 Al at a mean 2.86 Å", "Voronoi_volume_A3": 17.7}, "guest_to_neighbours_A": {"Al": [2.83, 2.83, 2.86, 2.86, 2.91, 2.91, 2.91, 2.91, 3.06, 3.07, 3.11]}, "guest_Voronoi_volume_A3": 19.0, "largest_move_of_the_host_A": 0.17, "segregation_energy_eV": -0.19}}, {"form": "in place of Al, 3.0 Å from the plane (the tightest site)", "such_places_per_nm2": 11.5, "r²SCAN": {"site_without_the_guest": {"neighbours": "12 Al at a mean 2.83 Å", "Voronoi_volume_A3": 16.0}, "guest_to_neighbours_A": {"Al": [2.79, 2.8, 2.83, 2.84, 2.84, 2.84, 2.85, 2.85, 2.89, 2.91, 2.92, 3.04]}, "guest_Voronoi_volume_A3": 16.6, "largest_move_of_the_host_A": 0.09, "segregation_energy_eV": 0.0}}, {"form": "in place of Al, 3.9 Å from the plane", "such_places_per_nm2": 11.5, "r²SCAN": {"site_without_the_guest": {"neighbours": "12 Al at a mean 2.84 Å", "Voronoi_volume_A3": 16.1}, "guest_to_neighbours_A": {"Al": [2.75, 2.83, 2.83, 2.86, 2.86, 2.86, 2.87, 2.88, 2.91, 2.91, 2.96, 2.96]}, "guest_Voronoi_volume_A3": 16.8, "largest_move_of_the_host_A": 0.11, "segregation_energy_eV": 0.01}}, {"form": "in place of Al, 1.3 Å from the plane", "such_places_per_nm2": 11.5, "r²SCAN": {"site_without_the_guest": {"neighbours": "10 Al at a mean 2.79 Å", "Voronoi_volume_A3": 16.9}, "guest_to_neighbours_A": {"Al": [2.64, 2.83, 2.83, 2.84, 2.86, 2.86, 2.88, 2.88, 3.0, 3.0]}, "guest_Voronoi_volume_A3": 18.5, "largest_move_of_the_host_A": 0.22, "guest_Bader_charge_e": 1.5, "segregation_energy_eV": 0.11}}, {"form": "on a site of Al, whose atom it has pushed into a hole, 1.9 Å from the plane", "such_places_per_nm2": 11.5, "r²SCAN": {"site_without_the_guest": {"neighbours": "11 Al at a mean 2.86 Å", "Voronoi_volume_A3": 17.7}, "guest_to_neighbours_A": {"Al": [2.88, 2.89, 2.91, 2.93, 2.93, 2.93, 2.96, 2.96, 3.01, 3.09, 3.09, 3.13]}, "guest_Voronoi_volume_A3": 19.1, "largest_move_of_the_host_but_for_the_pushed_atom_A": 0.49, "segregation_energy_eV": 0.2}}], "lowest_form": {"segregation_energy_eV": {"r²SCAN": -0.26, "PBEsol": -0.22, "RPBE": -0.23}, "agreement": "The methods agree on the sign. In r²SCAN, PBEsol and RPBE the boundary binds the guest. They span 0.04 eV, or 15% of the largest."}, "cohesion": {"method": "The cell is parted at the weakest cut that was found for the clean boundary (others may be as weak) by 13 Å of vacuum, with a dipole correction, and relaxed. The change in the work of separation is the guest's energy on the faces less that in its lowest form at the boundary (Rice and Wang's measure), so a positive one strengthens it and a negative one embrittles it. This is ideal brittle parting, with no plasticity, and it matters only as far as the guest gathers there. r²SCAN relaxed 3 of the potential's forms on the faces.", "lab_check": "This sort passed its lab check, of the sign of a guest's effect on cohesion in metals. Most of those measurements are loose, and the size of the change is unchecked.", "with_the_guest_in_its_lowest_form_on_or_just_under_either_face": {"form": "in place of Al, 0.4 Å beyond the outermost plane of a face", "r²SCAN": {"site_without_the_guest": {"neighbours": "7 Al at a mean 2.79 Å"}, "guest_off_that_site_A": 0.42, "guest_to_neighbours_A": {"Al": [2.91, 2.91, 2.93, 2.93, 2.93, 2.93, 3.02]}, "largest_move_of_the_host_A": 0.16, "guest_Bader_charge_e": 1.39, "change_in_work_function_eV": -0.19, "segregation_energy_eV": -0.52}, "change_in_work_of_separation_eV_per_guest": {"r²SCAN": -0.26, "PBEsol": -0.27, "RPBE": -0.2}, "at_this_coverage": {"r²SCAN": {"J_m2": -0.05, "percent_of_the_clean_work": -3.0}}, "agreement": "The methods agree on the sign. In r²SCAN, PBEsol and RPBE it lowers the work of separation of the boundary. They span 0.07 eV, or 26% of the largest."}, "with_the_guest_left_where_that_cut_finds_it": "the same form"}, "structure": {"about": "The lowest form at the boundary, relaxed in r²SCAN, in Å, from the guest outwards. The boundary is normal to z.", "cell": [[7.062, -6.156, 0.0], [7.062, 6.156, 0.0], [0.0, 0.0, 28.441]], "atoms": "Mg 0.00 0.00 0.00; Al -2.87 -0.02 0.00; Al 2.87 -0.02 0.00; Al 1.43 1.59 -2.01; Al 1.43 1.59 2.01; Al -1.44 1.59 2.01; Al -1.44 1.59 -2.01; Al -1.42 -2.28 1.31; Al -1.42 -2.28 -1.31; Al 1.42 -2.28 -1.30; Al 1.42 -2.28 1.30; Al 0.00 -0.63 -3.00; Al 0.00 -0.63 3.00; Al 0.00 3.87 -1.30; Al 0.00 3.88 1.30; Al 2.83 -0.63 -2.99; Al 2.83 -0.63 2.99; Al -2.83 -0.63 3.00; Al -2.83 -0.63 -3.00; Al 4.25 1.57 -1.95; Al 4.25 1.57 1.95; Al -4.25 1.57 1.96; Al -4.25 1.57 -1.96; Al -4.24 -2.27 1.30; Al -4.24 -2.27 -1.30; Al 4.24 -2.27 -1.30; Al 4.24 -2.27 1.30; Al 0.00 -4.59 1.94; Al 0.00 -4.59 -1.94; Al -0.01 3.21 -3.95; Al -0.01 3.21 3.95; Al 1.40 0.96 -4.82; Al 1.40 0.96 4.82; Al -1.42 0.96 4.82; Al -1.42 0.96 -4.82; Al 1.40 -2.95 -3.95; Al 1.40 -2.95 3.95; Al -1.42 -2.95 3.95; Al -1.42 -2.95 -3.95; Al -5.66 -0.04 0.00; Al 5.66 -0.05 0.00; Al 2.82 3.21 -3.95; Al 2.82 3.21 3.95; Al -2.84 3.21 3.95; Al -2.84 3.21 -3.95; Al -0.02 -1.32 5.74; Al -0.02 -1.32 -5.74; Al 5.65 -0.63 -2.99; Al 5.65 -0.63 2.99; Al -5.66 -0.63 2.99; Al -5.66 -0.63 -2.99; Al 4.23 0.96 -4.81; Al 4.23 0.96 4.81; Al -4.25 0.96 4.81; Al -4.25 0.96 -4.81; Al 2.81 -1.32 -5.74; Al 2.81 -1.32 5.74; Al -2.84 -1.32 5.74; Al -2.84 -1.32 -5.75; Al -0.01 -5.20 4.81; Al -0.01 -5.20 -4.81; Al -0.02 2.56 6.68; Al -0.02 2.56 -6.68; Al 1.40 4.84 -5.74; Al 1.40 4.84 5.74; Al -1.43 4.84 5.74; Al -1.43 4.84 -5.74; Al 2.80 2.56 -6.68; Al 2.80 2.56 6.68; Al 1.39 0.30 7.57; Al 1.39 0.30 -7.57; Al -2.84 2.56 6.68; Al -2.85 2.56 -6.68; Al -1.44 0.30 7.57; Al -1.44 0.30 -7.57; Al 1.39 -3.60 6.68; Al 1.39 -3.60 -6.68; Al -1.43 -3.59 6.68; Al -1.43 -3.60 -6.68; Al 4.21 0.30 -7.56; Al 4.21 0.30 7.56; Al -4.26 0.30 7.57; Al -4.26 0.30 -7.57; Al -0.03 -1.98 8.50; Al -0.03 -1.98 -8.50; Al 2.80 -1.98 -8.51; Al 2.80 -1.98 8.51; Al -2.85 -1.98 8.51; Al -2.85 -1.98 -8.51; Al -0.03 -5.86 7.56; Al -0.03 -5.86 -7.56; Al 1.38 4.17 -8.50; Al 1.38 4.17 8.50; Al -1.44 4.17 8.50; Al -1.44 4.17 -8.50; Al -0.03 1.90 9.44; Al -0.04 1.90 -9.44; Al 2.79 1.90 -9.44; Al 2.79 1.90 9.44; Al -2.86 1.90 9.44; Al -2.86 1.90 -9.44; Al 1.38 -0.35 -10.30; Al 1.38 -0.35 10.30; Al -1.45 -0.35 10.30; Al -1.45 -0.35 -10.30; Al 1.38 -4.26 9.44; Al 1.38 -4.26 -9.44; Al -1.45 -4.26 9.44; Al -1.45 -4.26 -9.44; Al 4.20 -0.35 -10.30; Al 4.20 -0.35 10.30; Al -4.27 -0.35 10.30; Al -4.27 -0.35 -10.30; Al -0.04 -2.67 11.25; Al -0.04 -2.67 -11.25; Al -0.04 5.81 10.30; Al -0.04 5.81 -10.30; Al 1.37 3.48 -11.25; Al 1.37 3.48 11.25; Al -1.45 3.48 -11.25; Al -1.45 3.48 11.25; Al 2.78 -2.67 11.25; Al 2.78 -2.67 -11.25; Al -2.87 -2.67 11.25; Al -2.87 -2.67 -11.25; Al -0.04 1.28 12.30; Al -0.04 1.28 -12.30; Al 2.78 1.28 12.30; Al 2.78 1.28 -12.30; Al -2.87 1.28 12.30; Al -2.87 1.28 -12.30; Al 1.37 -1.03 -12.92; Al 1.37 -1.03 12.92; Al -1.46 -1.03 -12.92; Al -1.46 -1.03 12.92; Al 1.37 -4.87 12.30; Al 1.37 -4.87 -12.30; Al -1.46 -4.87 12.30; Al -1.46 -4.87 -12.30; Al 4.19 -1.03 -12.92; Al 4.19 -1.03 12.92; Al -4.28 -1.03 -12.92; Al -4.28 -1.03 12.92; Al -0.04 5.13 -12.92; Al -0.04 5.13 12.92; Al 1.37 2.91 14.22; Al -0.04 -3.24 14.22; Al -1.46 2.91 14.22; Al 2.78 -3.24 14.22; Al -2.87 -3.24 14.22"}, "run_times": ["relaxations with the learned potential PET-MAD, which propose the guest's sites, 3 runs (150 to 256 atoms): 181 to 500 s each on 16 vCPUs (AMD EPYC, Intel Xeon).", "r²SCAN relaxation, 18 runs (150 to 257 atoms): 32 to 169 s each on 8 vCPUs (AMD EPYC, Intel Xeon).", "r²SCAN single point, with a search for lower electronic states, in the DFT code, 2 runs (256 atoms): 177 to 224 s each on 32 vCPUs (AMD EPYC, Intel Xeon).", "PBEsol stresses of the perfect crystal, for its lattice, in the DFT code (1 atoms): 4 s on 16 vCPUs (AMD EPYC).", "PBEsol single point, with a search for lower electronic states, in the DFT code, 5 runs (150 to 256 atoms): 13 to 20 s each on one H100.", "RPBE stresses of the perfect crystal, for its lattice, in the DFT code (1 atoms): 4 s on 16 vCPUs (AMD EPYC).", "RPBE single point, with a search for lower electronic states, in the DFT code, 5 runs (150 to 256 atoms): 14 to 18 s each on one H100.", "r²SCAN single point, with a search for lower electronic states, in the DFT code, 9 runs (150 to 151 atoms): 118 to 271 s each on 16 vCPUs (AMD EPYC, AMD EPYC 9755, Intel Xeon, Intel Xeon 6975P-C).", "PBEsol single point, with a search for lower electronic states, in the DFT code (150 atoms): 101 s on 16 vCPUs (Intel Xeon).", "RPBE single point, with a search for lower electronic states, in the DFT code (150 atoms): 137 s on 16 vCPUs (AMD EPYC 9755)."]}